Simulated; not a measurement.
{"material": "I4mm Pb₂ZrTiO₆(110) [perovskite (100)] on Pnma Sb₂Se₃(100)", "family": "junctions of semiconductors and insulators", "design": {"substrate": "Sb2Se3", "film": "Pb2ZrTiO6", "fit": 1}, "method": "One abrupt interface between two stoichiometric slabs in vacuum, at 0 K, with the film strained to the substrate. Indices are on the axes of each space group's standard setting. Each crystal was relaxed beforehand in r²SCAN+rVV10 in VASP. The learned potential PET-MAD ranked its faces and endings, and with D3 chose the arrangement, and but for magnetic metals and some other magnets set the film's thinning and inner displacements and each slab's far face, which DFT holds as they are. r²SCAN+rVV10 in our DFT code (PAW, 480 eV, dipole correction) relaxed up to 6 Å on each side of the interface, and the same atoms of each slab alone, for up to three pairs of endings. The values are those of the pair with the highest work of separation less the cost of its two cuts, which is the potential's less what the bare slabs gain in DFT. Band edges are those of the unstrained bulk crystals in HSE06, plus any spin–orbit shift, lined up by the atoms' potentials in each slab's middle, and followed to the interface along any field there. The spin–orbit shifts of Pb₂ZrTiO₆ are HSE06's own, on that build. They're how far the whole zone's edges move, against the mean potential, when the coupling is turned on. The spin–orbit shifts of Sb₂Se₃ are from r²SCAN in VASP.", "check_against_measurements": {"summary": "The valence offsets were compared with published measurements on 103 pairs, whatever face was measured, and the conduction offsets on 40, many of them derived from measured gaps. They were 0.91 and 0.93 eV off (root mean square). Half of the valence offsets were within 0.38 eV, but 19 missed by over 1 eV, and the worst by 3.9 eV. Sorted afterwards, those with a face that is said to be made neutral by a partly filled plane, or with a warning of a field, did no better than predicting no change, and those with a gap of over 6 eV were about 1.2 eV off. The work and the dipole are unchecked. About a fifth of the library was added after this comparison: most of its magnets, ordered alloys and semimetals, every crystal of over 24 atoms, and those with Pr, Nd or a noble gas.", "properties": {"valence offset": {"bar": "missed, with a mean error in a change of 0.92 eV, against a bar of 0.35 and 1.76 for predicting no change", "least_change_taken_as_resolved": "0.95 eV"}, "conduction offset": {"bar": "missed, with a mean error in a change of 0.70 eV, against a bar of 0.35 and 1.42 for predicting no change", "least_change_taken_as_resolved": "0.95 eV"}}}, "known_limit": "Our DFT code often warns that a k-mesh, which is shifted off Γ, lacks the crystal's symmetry. For 107 bulk crystals with that warning, the HSE06 gaps were within 0.1 eV of VASP's. Its effect on the slabs is untested.", "warnings": ["Pb₂ZrTiO₆ is a small ordered cell, which stands for a crystal whose mixed atoms are usually disordered. Its gap and band edges may differ from a random one's by a few tenths of an eV.", "Nothing tests how far the two crystals would react in time, or whether this interface could be grown. Other faces, endings or oxygen contents can give very different values."], "caution": "Some of these results are doubtful; see the notes after them.", "substrate": {"formula": "Sb2Se3", "space_group": "Pnma", "lattice_lengths_A": [11.993, 3.991, 11.636], "face": "(100)", "cells_in_the_ending": 1, "outer_planes_before_relaxing": "Se, SbSe at 0.9 Å, SbSe at 2.0 Å, SbSe at 3.0 Å", "on_the_relaxed_bare_face": "each element's outermost atom lies at a depth of 0.0 Å for Se and 0.9 Å for Sb", "hse06_gap_eV": 1.34, "r2scan_rvv10_gap_without_spin_orbit_coupling_eV": 1.12, "spin_orbit_coupling_included": true, "bare_ionisation_energy_eV": 5.47, "bare_electron_affinity_eV": 4.13}, "film": {"formula": "Pb2ZrTiO6", "space_group": "I4mm", "lattice_lengths_A": [5.683, 5.683, 8.287], "face": "(110)", "cells_in_the_ending": 1, "outer_planes_before_relaxing": "ZrTiO₄, Pb₂O₂ at 2.0 Å", "on_the_relaxed_bare_face": "each element's outermost atom lies at a depth of 0.0 Å for O, 0.4 Å for Zr, 0.5 Å for Ti and 2.0 Å for Pb", "note": "The lattice lengths are the unstrained crystal's, and the bare levels the strained film's.", "hse06_gap_eV": 3.11, "r2scan_rvv10_gap_without_spin_orbit_coupling_eV": 2.58, "spin_orbit_coupling_included": true, "bare_ionisation_energy_eV": 6.24, "bare_electron_affinity_eV": 3.13}, "fit": "3 cells of Pb₂ZrTiO₆(110) on 2 of Sb₂Se₃(100), with [001] along [010], in 92.9 Å² and 230 atoms; the film is strained by −3.5% and −3.7% in the plane and +3.2% along its normal", "values": {"valence_offset_eV": -0.47, "conduction_offset_eV": 1.3, "work_of_separation_J_per_m2": 0.39, "shortest_distance_across_A": 2.8, "interface_dipole_eV": 0.3, "alignment": "straddling (type I), with the lower conduction edge in Sb₂Se₃ and the higher valence edge in Sb₂Se₃"}, "standard_errors": {}, "definitions": {"valence_offset_eV": "The film's valence edge less the substrate's.", "conduction_offset_eV": "The film's conduction edge less the substrate's.", "work_of_separation_J_per_m2": "The energy to part the interface into two relaxed slabs, with the film still strained.", "shortest_distance_across_A": "The shortest distance between an atom of the substrate and one of the film.", "interface_dipole_eV": "How far joining raises the film's levels against the substrate's, from where a common vacuum level puts them."}, "search": ["the learned potential PET-MAD, with D3's dispersion, relaxed 32 placings of 2 pairs of endings, and has a work of separation of 0.43 J/m² for this one", "Sb₂Se₃ ends, before relaxing and in one cell of its face, in Se, SbSe at 0.9 Å, SbSe at 2.0 Å, SbSe at 3.0 Å", "Pb₂ZrTiO₆ ends, before relaxing and in one cell of its face, in ZrTiO₄, Pb₂O₂ at 2.0 Å", "Pb₂ZrTiO₆'s indices are on its ordered cell's axes, and its (110) is the (100) face of its parent perovskite"], "other_endings": ["in the same DFT with Pb₂ZrTiO₆ ending in Pb₂O₂, ZrTiO₄ at 2.1 Å, which ranks 0.15 J/m² behind: valence offset −0.12 eV, conduction offset +1.65 eV, dipole −0.12 eV and work of separation 0.26 J/m², with a bare ionisation energy of 5.47 eV for Pb₂ZrTiO₆ and O–Se nearest across (its joined cell's furthest atom, of O, moved 0.57 Å)"], "bonding": "shortest distance across 2.80 Å (Ti–Se, the film's atom first); contacts within 1.17 times their covalent radii and 0.7 Å of both atoms' shortest: Ti–Se 1.1 per nm² at 2.80 Å, Zr–Se 1.1 per nm² at 2.82 Å", "structure": {"cell_A": [[-7.983, 0.0, 0.0], [-3.991, -11.636, 0.0], [0.0, 0.0, 57.6]], "symbols": "Se Sb Se Se Sb Sb Se Se Sb Se Se Sb Se Se Sb Sb Se Se Sb Se Se Sb Se Se Sb Sb Se Se Sb Se Se Sb Se Se Sb Sb Se Se Sb Se Se Sb Se Se Sb Sb Se Se Sb Se Se Sb Se Se Sb Sb Se Se Sb Se Se Sb Se Se Sb Sb Se Se Sb Se Se Sb Se Se Sb Sb Se Se Sb Se O Pb Pb O Zr Ti O O O O O Pb Pb O Zr Ti O O O O O Pb Pb O Zr Ti O O O O O Pb Pb O Zr Ti O O O O O Pb Pb O Zr Ti O O O O O Pb Pb O Zr Ti O O O O O Pb Pb O Zr Ti O O O O O Pb Pb O Zr Ti O O O O O Pb Pb O Zr Ti O O O O O Pb Pb O Zr Ti O O O O O Pb Pb O Zr Ti O O O O O Pb Pb O Zr Ti O O O O O Pb Pb O Zr Ti O O O O O Pb Pb O Zr Ti O O O O O Pb Pb O Zr Ti O O O O", "substrate_atoms": 80, "positions_from_the_learned_potential_A": [[-6.99, -9.42, 6.69], [-5.0, -11.11, 7.56], [-5.0, -6.36, 7.51], [-6.99, -1.55, 8.68], [-6.99, -7.59, 8.75], [-4.99, -3.76, 9.67], [-4.99, -10.14, 9.94], [-6.99, -5.22, 10.77], [-6.99, -0.42, 11.01], [-4.99, -2.25, 11.84], [-6.99, -8.07, 12.79], [-4.99, -6.26, 13.57], [-4.99, -11.0, 13.78], [-6.99, -4.33, 14.67], [-6.99, -9.64, 14.95], [-4.99, -2.0, 15.67], [-4.99, -7.3, 15.95], [-6.99, -0.63, 16.84], [-6.99, -5.38, 17.05], [-4.99, -3.57, 17.83], [-6.99, -9.39, 18.79], [-4.99, -11.2, 19.57], [-4.99, -6.45, 19.78], [-6.99, -1.49, 20.67], [-6.99, -7.81, 20.95], [-4.99, -3.82, 21.67], [-4.99, -10.15, 21.95], [-6.99, -5.18, 22.84], [-6.99, -0.44, 23.05], [-4.99, -2.25, 23.83], [-7.05, -8.08, 24.74], [-5.07, -6.2, 25.57], [-5.03, -10.96, 25.8], [-7.04, -4.44, 26.68], [-7.02, -9.42, 26.98], [-5.04, -1.43, 27.47], [-5.05, -7.43, 27.91], [-7.05, -0.54, 28.98], [-7.09, -5.35, 29.11], [-5.06, -3.62, 29.59], [-10.98, -9.42, 6.69], [-8.99, -11.11, 7.56], [-8.99, -6.36, 7.51], [-2.99, -1.55, 8.68], [-3.0, -7.59, 8.75], [-8.99, -3.76, 9.67], [-8.98, -10.14, 9.94], [-3.0, -5.22, 10.77], [-3.0, -0.42, 11.01], [-1.0, -2.25, 11.84], [-2.99, -8.07, 12.79], [-8.98, -6.26, 13.57], [-8.98, -11.0, 13.78], [-2.99, -4.33, 14.67], [-10.98, -9.64, 14.95], [-1.0, -2.0, 15.67], [-8.98, -7.3, 15.95], [-2.99, -0.63, 16.84], [-2.99, -5.38, 17.05], [-8.98, -3.57, 17.83], [-10.98, -9.39, 18.79], [-8.98, -11.2, 19.57], [-8.98, -6.45, 19.78], [-2.99, -1.49, 20.67], [-2.99, -7.81, 20.95], [-8.98, -3.82, 21.67], [-8.98, -10.15, 21.95], [-2.99, -5.18, 22.84], [-2.99, -0.44, 23.05], [-1.0, -2.25, 23.83], [-3.05, -8.08, 24.75], [-9.05, -6.18, 25.58], [-9.03, -10.95, 25.8], [-3.04, -4.45, 26.68], [-11.04, -9.41, 26.98], [-1.05, -1.49, 27.49], [-9.03, -7.41, 27.92], [-3.02, -0.52, 28.98], [-3.04, -5.36, 29.11], [-9.06, -3.64, 29.69], [-8.66, -7.71, 50.89], [-3.2, -5.66, 50.91], [-3.41, -9.67, 50.9], [-5.27, -8.21, 50.8], [-9.16, -7.85, 48.89], [-5.18, -7.87, 48.94], [-3.14, -7.45, 49.07], [-7.01, -8.4, 48.78], [-5.49, -6.02, 49.01], [-4.5, -9.77, 48.8], [-4.94, -7.91, 46.87], [-11.28, -9.76, 46.75], [-3.28, -5.88, 46.75], [-9.0, -7.93, 46.77], [-5.17, -7.87, 44.74], [-9.15, -7.87, 44.74], [-7.12, -7.91, 44.75], [-3.0, -8.0, 44.74], [-4.97, -9.9, 44.74], [-4.88, -5.89, 44.74], [-8.97, -7.93, 42.72], [-3.34, -5.83, 42.68], [-3.34, -9.72, 42.65], [-4.98, -7.93, 42.62], [-9.16, -7.87, 40.59], [-5.16, -7.87, 40.6], [-3.13, -7.91, 40.6], [-6.99, -8.0, 40.6], [-4.97, -6.03, 40.6], [-4.88, -9.77, 40.59], [-4.98, -7.93, 38.57], [-3.34, -9.71, 38.53], [-3.34, -5.84, 38.5], [-8.97, -7.93, 38.47], [-5.19, -7.85, 36.5], [-9.16, -7.87, 36.49], [-7.17, -7.56, 36.39], [-3.04, -8.24, 36.48], [-5.36, -9.88, 36.51], [-4.67, -5.89, 36.51], [-9.17, -7.95, 34.44], [-3.17, -5.86, 34.5], [-11.18, -9.83, 34.56], [-5.04, -7.85, 34.38], [-9.17, -7.92, 32.42], [-5.08, -7.87, 32.51], [-3.2, -7.77, 32.37], [-7.08, -7.94, 32.62], [-5.25, -6.06, 31.99], [-5.1, -9.67, 32.01], [-4.67, -3.84, 50.89], [-7.19, -1.78, 50.91], [-7.4, -5.79, 50.9], [-9.26, -4.33, 50.8], [-5.17, -3.97, 48.89], [-9.17, -3.99, 48.94], [-7.14, -3.57, 49.07], [-3.02, -4.52, 48.78], [-1.5, -2.14, 49.01], [-8.49, -5.89, 48.8], [-8.93, -4.03, 46.87], [-7.29, -5.88, 46.75], [-7.27, -2.0, 46.75], [-5.01, -4.05, 46.77], [-9.16, -3.99, 44.74], [-5.16, -3.99, 44.74], [-3.13, -4.03, 44.75], [-6.99, -4.12, 44.74], [-8.97, -6.03, 44.74], [-0.89, -2.01, 44.74], [-4.98, -4.05, 42.72], [-7.33, -1.95, 42.68], [-7.33, -5.84, 42.65], [-8.97, -4.06, 42.62], [-5.17, -3.99, 40.59], [-9.15, -3.99, 40.6], [-7.12, -4.03, 40.6], [-3.0, -4.12, 40.6], [-0.98, -2.15, 40.6], [-8.87, -5.89, 40.59], [-8.97, -4.05, 38.57], [-7.33, -5.83, 38.53], [-7.33, -1.96, 38.5], [-4.98, -4.06, 38.47], [-9.15, -3.95, 36.44], [-5.17, -3.98, 36.41], [-3.15, -3.76, 36.43], [-7.01, -4.37, 36.49], [-9.38, -6.03, 36.51], [-0.72, -1.98, 36.45], [-5.11, -4.22, 34.43], [-7.16, -2.07, 33.99], [-7.15, -5.94, 34.31], [-9.07, -4.21, 34.34], [-5.13, -4.09, 32.32], [-9.13, -4.11, 32.43], [-7.17, -3.93, 32.46], [-3.06, -4.07, 32.47], [-1.17, -2.1, 32.53], [-9.01, -5.9, 32.02], [-4.67, -11.59, 50.89], [-7.19, -9.54, 50.91], [-3.41, -1.91, 50.9], [-5.27, -0.45, 50.8], [-1.18, -0.09, 48.89], [-5.18, -0.11, 48.94], [-7.14, -11.33, 49.07], [-7.01, -0.65, 48.78], [-9.48, -9.9, 49.01], [-4.5, -2.01, 48.8], [-4.94, -0.15, 46.87], [-3.29, -2.01, 46.75], [-7.27, -9.76, 46.75], [-1.02, -0.17, 46.77], [-5.17, -0.11, 44.74], [-1.16, -0.11, 44.74], [-7.12, -0.16, 44.75], [-3.0, -0.25, 44.74], [-4.97, -2.15, 44.74], [-8.87, -9.77, 44.74], [-0.98, -0.17, 42.72], [-7.33, -9.71, 42.68], [-3.34, -1.96, 42.65], [-4.98, -0.18, 42.62], [-1.17, -0.11, 40.59], [-5.16, -0.11, 40.6], [-3.13, -0.16, 40.6], [-6.99, -0.25, 40.6], [-8.97, -9.9, 40.6], [-4.88, -2.01, 40.59], [-4.98, -0.17, 38.57], [-3.34, -1.95, 38.53], [-7.33, -9.72, 38.5], [-0.99, -0.18, 38.47], [-5.15, -0.12, 36.47], [-1.21, -0.13, 36.45], [-11.13, -11.39, 36.46], [-3.02, -0.42, 36.48], [-5.34, -2.14, 36.46], [-8.68, -9.75, 36.52], [-5.09, -11.57, 34.41], [-7.15, -9.72, 34.36], [-3.13, -2.05, 34.0], [-9.13, -11.47, 34.37], [-5.13, -11.63, 32.39], [-9.14, -11.63, 32.53], [-3.19, -0.07, 32.5], [-7.05, -0.19, 32.41], [-9.14, -9.89, 31.95], [-5.06, -1.98, 32.54]], "relaxed_positions_A": [[-6.99, -9.42, 6.69], [-5.0, -11.11, 7.56], [-5.0, -6.36, 7.51], [-6.99, -1.55, 8.68], [-6.99, -7.59, 8.75], [-4.99, -3.76, 9.67], [-4.99, -10.14, 9.94], [-6.99, -5.22, 10.77], [-6.99, -0.42, 11.01], [-4.99, -2.25, 11.84], [-6.99, -8.07, 12.79], [-4.99, -6.26, 13.57], [-4.99, -11.0, 13.78], [-6.99, -4.33, 14.67], [-6.99, -9.64, 14.95], [-4.99, -2.0, 15.67], [-4.99, -7.3, 15.95], [-6.99, -0.63, 16.84], [-6.99, -5.38, 17.05], [-4.99, -3.57, 17.83], [-6.99, -9.39, 18.79], [-4.99, -11.2, 19.57], [-4.99, -6.45, 19.78], [-6.99, -1.49, 20.67], [-6.99, -7.81, 20.95], [-4.99, -3.82, 21.67], [-4.99, -10.15, 21.95], [-6.99, -5.18, 22.84], [-6.99, -0.44, 23.05], [-4.99, -2.25, 23.83], [-7.04, -8.11, 24.74], [-5.06, -6.23, 25.57], [-5.04, -10.99, 25.8], [-7.05, -4.48, 26.69], [-7.02, -9.45, 26.96], [-5.05, -1.5, 27.46], [-5.05, -7.45, 27.89], [-7.05, -0.58, 28.95], [-7.06, -5.32, 29.17], [-5.05, -3.58, 29.59], [-10.98, -9.42, 6.69], [-8.99, -11.11, 7.56], [-8.99, -6.36, 7.51], [-2.99, -1.55, 8.68], [-3.0, -7.59, 8.75], [-8.99, -3.76, 9.67], [-8.98, -10.14, 9.94], [-3.0, -5.22, 10.77], [-3.0, -0.42, 11.01], [-1.0, -2.25, 11.84], [-2.99, -8.07, 12.79], [-8.98, -6.26, 13.57], [-8.98, -11.0, 13.78], [-2.99, -4.33, 14.67], [-10.98, -9.64, 14.95], [-1.0, -2.0, 15.67], [-8.98, -7.3, 15.95], [-2.99, -0.63, 16.84], [-2.99, -5.38, 17.05], [-8.98, -3.57, 17.83], [-10.98, -9.39, 18.79], [-8.98, -11.2, 19.57], [-8.98, -6.45, 19.78], [-2.99, -1.49, 20.67], [-2.99, -7.81, 20.95], [-8.98, -3.82, 21.67], [-8.98, -10.15, 21.95], [-2.99, -5.18, 22.84], [-2.99, -0.44, 23.05], [-1.0, -2.25, 23.83], [-3.06, -8.11, 24.74], [-9.05, -6.21, 25.59], [-9.03, -10.97, 25.78], [-3.05, -4.48, 26.68], [-11.04, -9.45, 26.97], [-1.06, -1.58, 27.5], [-9.04, -7.44, 27.9], [-3.04, -0.57, 28.96], [-3.04, -5.32, 29.15], [-9.05, -3.58, 29.68], [-8.65, -7.69, 50.89], [-3.19, -5.64, 50.91], [-3.4, -9.65, 50.89], [-5.26, -8.19, 50.79], [-9.15, -7.83, 48.88], [-5.17, -7.85, 48.93], [-3.14, -7.43, 49.07], [-7.0, -8.38, 48.78], [-5.48, -6.0, 49.01], [-4.49, -9.75, 48.8], [-4.93, -7.89, 46.86], [-11.27, -9.74, 46.75], [-3.27, -5.86, 46.75], [-8.99, -7.91, 46.76], [-5.16, -7.85, 44.73], [-9.14, -7.85, 44.74], [-7.11, -7.89, 44.74], [-2.99, -7.98, 44.74], [-4.97, -9.88, 44.74], [-4.87, -5.87, 44.73], [-8.96, -7.91, 42.71], [-3.33, -5.81, 42.67], [-3.33, -9.7, 42.64], [-4.97, -7.91, 42.61], [-9.15, -7.85, 40.59], [-5.15, -7.85, 40.59], [-3.12, -7.89, 40.6], [-6.98, -7.98, 40.59], [-4.97, -6.01, 40.59], [-4.87, -9.75, 40.59], [-4.97, -7.91, 38.56], [-3.33, -9.69, 38.53], [-3.33, -5.82, 38.5], [-8.97, -7.91, 38.47], [-5.17, -7.83, 36.5], [-9.15, -7.85, 36.5], [-7.16, -7.54, 36.38], [-3.03, -8.21, 36.46], [-5.36, -9.85, 36.5], [-4.68, -5.87, 36.5], [-9.13, -7.91, 34.43], [-3.15, -5.9, 34.47], [-11.16, -9.77, 34.51], [-5.06, -7.81, 34.36], [-9.13, -7.87, 32.4], [-5.1, -7.84, 32.46], [-3.18, -7.75, 32.47], [-7.06, -7.9, 32.59], [-5.2, -6.05, 31.87], [-5.08, -9.64, 31.94], [-4.66, -3.82, 50.89], [-7.19, -1.76, 50.91], [-7.4, -5.77, 50.89], [-9.25, -4.31, 50.79], [-5.16, -3.95, 48.88], [-9.16, -3.97, 48.93], [-7.13, -3.55, 49.07], [-3.01, -4.5, 48.78], [-1.49, -2.12, 49.01], [-8.48, -5.87, 48.8], [-8.92, -4.01, 46.86], [-7.28, -5.86, 46.75], [-7.26, -1.98, 46.75], [-5.0, -4.03, 46.76], [-9.15, -3.97, 44.73], [-5.15, -3.97, 44.74], [-3.12, -4.01, 44.74], [-6.98, -4.1, 44.74], [-8.96, -6.01, 44.74], [-0.88, -1.99, 44.73], [-4.97, -4.03, 42.71], [-7.32, -1.93, 42.67], [-7.32, -5.82, 42.64], [-8.97, -4.04, 42.61], [-5.16, -3.97, 40.59], [-9.14, -3.97, 40.59], [-7.11, -4.01, 40.6], [-2.99, -4.1, 40.59], [-0.97, -2.13, 40.59], [-8.86, -5.87, 40.59], [-8.96, -4.03, 38.56], [-7.32, -5.81, 38.53], [-7.32, -1.94, 38.5], [-4.97, -4.04, 38.47], [-9.15, -3.92, 36.45], [-5.15, -3.96, 36.44], [-3.15, -3.73, 36.43], [-7.01, -4.35, 36.47], [-9.37, -6.0, 36.5], [-0.71, -1.95, 36.42], [-5.11, -4.22, 34.42], [-7.14, -2.02, 33.97], [-7.14, -5.92, 34.43], [-9.06, -4.22, 34.33], [-5.12, -4.08, 32.37], [-9.1, -4.09, 32.44], [-7.17, -3.91, 32.41], [-3.05, -4.04, 32.46], [-1.17, -2.07, 32.51], [-9.03, -5.87, 31.91], [-4.66, -11.57, 50.89], [-7.19, -9.52, 50.91], [-3.4, -1.89, 50.89], [-5.26, -0.43, 50.79], [-1.17, -0.07, 48.88], [-5.17, -0.09, 48.93], [-7.13, -11.31, 49.07], [-7.0, -0.63, 48.78], [-9.47, -9.88, 49.01], [-4.49, -1.99, 48.8], [-4.93, -0.13, 46.86], [-3.29, -1.99, 46.75], [-7.26, -9.74, 46.75], [-1.01, -0.15, 46.76], [-5.16, -0.09, 44.73], [-1.16, -0.09, 44.74], [-7.11, -0.14, 44.74], [-2.99, -0.23, 44.74], [-4.97, -2.13, 44.74], [-8.86, -9.75, 44.73], [-0.98, -0.15, 42.71], [-7.32, -9.69, 42.67], [-3.33, -1.94, 42.64], [-4.97, -0.16, 42.61], [-1.16, -0.09, 40.59], [-5.15, -0.09, 40.59], [-3.12, -0.14, 40.6], [-6.98, -0.23, 40.59], [-8.96, -9.88, 40.59], [-4.87, -1.99, 40.59], [-4.97, -0.15, 38.56], [-3.33, -1.93, 38.53], [-7.32, -9.7, 38.5], [-0.98, -0.16, 38.47], [-5.15, -0.1, 36.46], [-1.19, -0.11, 36.46], [-11.12, -11.37, 36.44], [-3.02, -0.38, 36.47], [-5.34, -2.12, 36.44], [-8.68, -9.72, 36.5], [-5.1, -11.53, 34.4], [-7.14, -9.7, 34.42], [-3.12, -2.02, 33.98], [-9.11, -11.42, 34.34], [-5.12, -11.59, 32.4], [-9.12, -11.6, 32.5], [-3.19, -0.06, 32.45], [-7.04, -0.16, 32.41], [-9.14, -9.85, 31.91], [-5.06, -1.96, 32.53]], "largest_force_eV_per_A": 0.03}, "notes_on_the_results": {"warnings": ["The slab of Pb₂ZrTiO₆ carries a field, by which its levels are put 0.12 eV lower at the interface than in its middle. The values are less sure for that.", "In the slab of Pb₂ZrTiO₆, the elements' potentials have shifted from the bulk's by amounts that differ by 0.33 eV, and their mean places its edges.", "The comparison with measurements had no search of the whole zone, and took every spin–orbit shift from r²SCAN, so it doesn't test how the edges of Pb₂ZrTiO₆ are found here."]}, "run_times": ["structure search with the learned potential PET-MAD and D3 (230 atoms): 732 s on 16 vCPUs (AMD EPYC).", "r²SCAN+rVV10 potentials and edges of a bulk crystal in our DFT code, 2 runs (10 to 20 atoms): 7 to 27 s each on 16 vCPUs (AMD EPYC).", "HSE06 band edges of a bulk crystal in our DFT code, 2 runs (10 to 20 atoms): 39 to 43 s each on 16 vCPUs (AMD EPYC, Intel Xeon).", "r²SCAN+rVV10 relaxation of a slab in our DFT code, 5 runs (80 to 230 atoms): 97 to 1,961 s each on 16 vCPUs (AMD EPYC, Intel Xeon).", "r²SCAN+rVV10 single point of a slab in our DFT code, 5 runs (80 to 230 atoms): 116 to 899 s each on 16 vCPUs (AMD EPYC, Intel Xeon).", "HSE06 band edges of Sb₂Se₃, at listed points and over the zone, in our DFT code (20 atoms): 54 s on 16 vCPUs (Intel Xeon).", "HSE06 band edges of Pb₂ZrTiO₆, at listed points and over the zone, in our DFT code (10 atoms): 21 s on 16 vCPUs (AMD EPYC).", "HSE06 band edges of Pb₂ZrTiO₆ over the zone, without and with spin–orbit coupling, each started from r²SCAN, in our DFT code (10 atoms): 351 s on 16 vCPUs (Intel Xeon)."]}